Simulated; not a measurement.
{"reaction": "MoCl5 + Si(OH)2(OSiH3)2 → Mo(OSi(OH)(OSiH3)2)Cl4 + HCl", "site": "Si(OH)2(OSiH3)2 stands for a geminal silanol. The surface is silica.", "what": "Exchange. It breaks Mo–Cl and H–O, and makes Mo–O and H–Cl.", "about": "In area-selective deposition, unwanted growth often starts at a few sites or flaws of the surface that should stay bare. This is one first reaction at such a site, of a precursor, a fragment of one, an inhibitor, a co-reactant or a by-product. The second reactant is a small molecule that stands for one site of a surface, and its other groups only cap the bonds that would go on into the solid. It's free in the gas, so it lacks the solid's stiffness, crowding and neighbouring sites, and a cap that bends round and binds can set a value or a trend. Each molecule is taken as a monomer, though some dimerise, as many of Al's do. The entropies and rates are those of two free molecules, so they don't give a chance of sticking to a surface. The reaction was listed by rule, so the same pair may react faster in another way, and its molecules may never have been made. A complex may be held by a cap, and needn't be the lowest. Formulas show which atoms were joined at the start, and no multiple bonds.", "method": {"program": "PySCF 2.15.1, in Gaussian basis sets with density fitting. Elements beyond Kr have scalar-relativistic core potentials, and lighter ones no relativity.", "search": "The learned potential OrbMol-v2 searched each molecule's shapes, conformers and spins. It sought the path from random guesses with the bonds half made, and by drawing the free molecules together, and followed each saddle down on both sides. Isomers of one complex are taken to interconvert freely.", "structures": "The lowest few forms of each molecule and the lowest path's saddles were relaxed in ωB97X-D3(BJ), in def2-TZVP with def2-SVP on C and H. So were that path's intermediates, and the reactants' complex and the deepest one where the potential binds them by over 34 kJ/mol, in one whole spin. That functional also gave the harmonic vibrations (by finite differences), the dipoles, the Mayer bond orders and the Hirshfeld charges, whose free atoms are spherical, spin-restricted Hartree–Fock ones.", "energies": "Single points on those structures in def2-TZVPD, with no counterpoise correction. ωB97M-V is the main method, and each molecule has the spin that is lowest in it. Open shells are unrestricted, and so is a singlet saddle, pair's complex or molecule with a partly filled d shell, where ωB97X-D3(BJ) finds that lower. Those states were tested for stability only in that functional, from which the others start. The d⁰ molecules of Cr, Ru and Os were tested too, unless a doubt says otherwise, but are taken as open shells only where all four functionals prefer that by 8 kJ/mol or more, since exact exchange favours it. Other singlet molecules are restricted and untested. r²SCAN has no exact exchange, and usually puts barriers too low. Spin–orbit coupling is left out, but for the levels of free O, OH and halogen atoms, which are from separate first-order PBE0 runs in our DFT code.", "thermal_terms": "Ideal gases at 1 bar, of rigid rotors with unscaled harmonic vibrations, each in one conformer. The entropy of modes under about 100 cm⁻¹ is damped by Grimme's formula. All the methods share these terms.", "rates": "Transition-state theory from the free reactants over each saddle, with Eckart's tunnelling. That is in series with their meeting, as hard spheres 5 Å across, and with the products' parting, by detailed balance with such a meeting (or for a single product, with its falling apart at kT/h). They're forward rates, in the limit of high pressure, with any complex in a steady state. An error of 10 kJ/mol changes one eightfold at 300 °C. The shared entropies' error can be tenfold too, and isn't in the spread."}, "known_errors": ["Against measurements on small molecules, ωB97M-V missed three of our five marks. Its reaction enthalpies are off by 7 kJ/mol on average (8%) in 27 cases with no transition metal, which passed, and by 20 (24%) in 14 with one, which missed. Its 16 rates of abstraction are off threefold on average, which passed. Its 12 other rates are off twentyfold, and their changes between like cases by 106%, which missed. The worst are its only two of transition metals: Ti(NMe2)4 with NH3 is ten million times too slow, for no known reason, and Fe(CO)4 with H2, which changes spin, 20,000 times too fast. Its 20 activation energies are off by 7 kJ/mol (42%), which missed. In that order CCSD(T), which lacks that Ti case, is off by 6%, 16%, elevenfold, eightfold and 21%. Four more cases have no calculated rate. Nearly all the rates are of silanes and germanes, and none is of Mo, W, Ru, Rh or Ir, nor of an exchange between centres, a silylation, an addition to an oxo or a transfer of O.", "In 47 random cases with a rate, most of them small, a separate search from other random starts gave one over ten times higher in 1 (2%), by 300,000 times, and over ten times lower in 2.", "DFT refines only the potential's lowest saddle for a stage, unless that fails. ", "No site's model was checked against a measurement on a surface. So a small difference between two sites may be chance."], "molecules": {"MoCl5": {"spin": "doublet", "reacting_bonds": ["Mo–Cl 2.28 Å, order 1.13"], "charges_e": ["Mo +0.65"], "dipole_D": 1.23, "symmetry_number": 2}, "Si(OH)2(OSiH3)2": {"spin": "singlet", "reacting_bonds": ["H–O 0.96 Å, order 0.93"], "dipole_D": 1.16, "symmetry_number": 1}, "Mo(OSi(OH)(OSiH3)2)Cl4": {"spin": "doublet", "reacting_bonds": ["Mo–O 1.76 Å, order 1.18"], "charges_e": ["Mo +0.74"], "dipole_D": 2.38, "symmetry_number": 1}, "HCl": {"spin": "singlet", "reacting_bonds": ["H–Cl 1.28 Å, order 0.99"], "dipole_D": 1.26, "symmetry_number": 1}}, "reaction_enthalpy_at_298_K_kJ_mol": {"ωB97M-V": -55.6, "PW6B95-D3(BJ)": -48.4, "PBE0-D3(BJ)": -44.2, "r²SCAN-D4": -40.8, "range": "14.8 kJ/mol, 31% of their mean size", "signs": "agree"}, "of_which_zero_point_kJ_mol": -7.7, "reaction_entropy_at_298_K_J_mol_K": -56.8, "ωB97M-V_reaction_free_energy_at_1_bar_kJ_mol": {"100 °C": -33.9, "200 °C": -27.5, "300 °C": -21.1, "400 °C": -14.6}, "paths": [{"whole_spin": "doublet", "tries": 224, "path": "The lowest found. A lower one may exist.", "stages": [{"saddle_between": "the reactants' complex and the products' complex, by descents on the potential, whose saddle is like this one", "imaginary_mode_cm-1": "1011i", "enthalpy_over_the_free_reactants_at_298_K_kJ_mol": {"ωB97M-V": -6.2, "PW6B95-D3(BJ)": -7.5, "PBE0-D3(BJ)": -10.7, "r²SCAN-D4": -14.8, "range": "8.6 kJ/mol, 88% of their mean size", "signs": "agree"}, "of_which_zero_point_kJ_mol": -8.2, "entropy_at_298_K_J_mol_K": -213.6, "parting": ["Mo–Cl 2.60 Å, order 0.61", "H–O 1.28 Å, order 0.31"], "forming": ["Mo–O 1.95 Å, order 0.69", "H–Cl 1.49 Å, order 0.58"], "charge_on_the_first_reactants_atoms_e": 0.04, "spin_on_them": 0.99, "structure_Å": "Mo 0.00 0.00 0.00; Cl -0.54 1.38 1.71; Cl 0.52 -1.26 -1.91; Cl 2.29 1.23 -0.20; Cl 1.12 -1.42 1.27; Cl -2.08 -0.78 -0.08; O -1.77 0.63 -3.16; H -1.52 -0.30 -3.08; Si -0.64 1.74 -2.80; O -0.11 1.53 -1.21; H 1.12 1.76 -0.95; O 0.68 1.71 -3.71; Si 1.71 0.75 -4.56; H 2.85 0.35 -3.70; H 2.20 1.54 -5.71; H 0.99 -0.45 -5.05; O -1.32 3.19 -2.85; Si -2.68 3.86 -2.18; H -3.06 3.08 -0.98; H -3.78 3.84 -3.17; H -2.35 5.26 -1.81"}], "lowest_complexes_found": [{"what": "the reactants' complex", "enthalpy_over_the_free_reactants_at_298_K_kJ_mol": {"ωB97M-V": -72.0, "PW6B95-D3(BJ)": -75.4, "PBE0-D3(BJ)": -69.6, "r²SCAN-D4": -69.6, "range": "5.8 kJ/mol, 8% of their mean size", "signs": "agree"}, "entropy_at_298_K_J_mol_K": -198.0, "parting": ["Mo–Cl 2.29 Å, order 1.12", "H–O 0.97 Å, order 0.90"], "forming": ["Mo–O 2.23 Å, order 0.30", "H–Cl 2.81 Å, order 0.00"], "charge_on_the_first_reactants_atoms_e": -0.07, "spin_on_them": 0.98}]}], "rates": {"°C": [100, 200, 300, 400], "log10_rate_constant_cm3_per_molecule_and_s": {"ωB97M-V": [-16.8, -16.8, -16.8, -16.8], "PW6B95-D3(BJ)": [-16.6, -16.7, -16.7, -16.7], "PBE0-D3(BJ)": [-16.1, -16.3, -16.4, -16.5], "r²SCAN-D4": [-15.6, -15.9, -16.0, -16.1], "range": [1.2, 0.9, 0.8, 0.7]}, "ωB97M-V_log10_chance_per_collision": [-7.1, -7.2, -7.3, -7.3], "ωB97M-V_limited_at_300_°C_by": "a saddle", "ωB97M-V_tunnelling_factor_at_the_highest_saddle": [1.0, 1.0, 1.0, 1.0]}, "run_times": ["search over shapes, conformers and spins, with the learned potential OrbMol-v2, 4 runs (2 to 19 atoms): 10 to 177 s each on 4 vCPUs (AMD EPYC, Intel Xeon).", "ωB97X-D3(BJ) relaxations and vibrations, and single points in four functionals, in PySCF (6 atoms): 1,621 s on 16 vCPUs (AMD EPYC).", "ωB97X-D3(BJ) relaxations and vibrations, and single points in four functionals, in PySCF (15 atoms): 1,181 s on 8 vCPUs (AMD EPYC).", "ωB97X-D3(BJ) relaxations and vibrations, and single points in four functionals, in PySCF (19 atoms): 6,609 s on 32 vCPUs (AMD EPYC).", "ωB97X-D3(BJ) relaxations and vibrations, and single points in four functionals, in PySCF (2 atoms): 8 s on 4 vCPUs (AMD EPYC).", "search for a reaction's path, with the learned potential OrbMol-v2, 2 runs (21 atoms): 329 to 601 s each on 16 vCPUs (AMD EPYC, Intel Xeon).", "ωB97X-D3(BJ) saddle search and vibrations, and single points in four functionals, in PySCF (21 atoms): 6,572 s on 32 vCPUs (AMD EPYC).", "ωB97X-D3(BJ) relaxation of a complex, its vibrations, and single points in four functionals, in PySCF (21 atoms): 11,527 s on 32 vCPUs (Intel Xeon)."]}